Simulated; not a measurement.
{"formula": "VMoN2", "space_group": "P6_3/mmc", "property": "a calculation that gave no result", "of": {"calculation": "magnetocrystalline anisotropy", "settings": {"functional": "r2SCAN", "self-consistent": false}}, "method": {"name": "magnetocrystalline anisotropy, for the crystal as relaxed in r²SCAN", "program": "dft"}, "notes": ["The remaining notes are on the crystal's structure and ground state.", "r²SCAN can give a metal moments that are too large, or that the real one lacks, and can choose the wrong order."], "caution": "The crystal's structure or ground state is in some doubt; see the notes after the results.", "structure": {"cell": {"a": 2.845, "c": 10.847}, "sites": [["V", "2a", 0, 0, 0], ["Mo", "2b", 0, 0, 0.25], ["N", "4f", "1/3", "2/3", 0.1238]], "relaxed_in": "r²SCAN", "starting_structure": "a guess, made by putting other elements into another crystal's structure, and relaxing or resizing it with learned potentials"}, "ground_state": {"method": "r²SCAN", "program": "dft", "energy_above_hull_meV_per_atom": 38, "magnetic_order": "antiferromagnetic"}, "notes_on_the_results": {"notes": ["The anisotropy is not settled, since the spins' response to spin–orbit coupling comes out unstable. An unstable response may be the method's fault, or the calculated collinear order may be no minimum.", "The remaining notes are on the crystal's structure and ground state.", "In its magnetic order, a distortion shifts atoms by up to 0.01 Å, which is averaged out in the structure that is given."]}, "run_times": {"this_calculation": ["r²SCAN single point with force-theorem magnetic anisotropy, stopped by an error, 3 runs (16 atoms, 256 k-points, spin-polarised): 36 to 60 s each on 16 vCPUs (AMD EPYC), summing to 2.5 min."]}}